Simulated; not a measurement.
{"formula": "Sr4Au9Al13", "space_group": "P-6m2", "property": "plasma frequency and Fermi velocity", "method": {"name": "r²SCAN", "program": "The DFT code and BoltzTraP2 26.3.1", "known_error": "In our tests on 28 metals, its plasma frequencies missed the measured ones by 13% in the median and were mostly too high, most of all in the magnets Fe and FeSn, at 1.7 and 2.6 times the measured."}, "notes": ["BoltzTraP2 interpolated the bands from 256 irreducible k-points. The sums over the Fermi surface are at 300 K, without spin–orbit coupling. The plasma frequency is Drude's, unscreened. All electrons are taken to have one mean free path λ, which isn't calculated. Correlations that make electrons heavier are left out."], "values": {"plasma_frequency_eV": 3.81, "rms_fermi_velocity_1e5_m_per_s": 5.58, "resistivity_times_mean_free_path_1e-16_ohm_m2": 20.1, "lowest_plasma_frequency_eV": 2.66, "highest_plasma_frequency_eV": 5.43, "resistivity_times_mean_free_path_along_best_axis_1e-16_ohm_m2": 10.2, "resistivity_times_mean_free_path_along_worst_axis_1e-16_ohm_m2": 39.1}, "structure": {"cell": {"a": 11.806, "c": 4.284}, "sites": [["Sr", "1a", 0, 0, 0], ["Sr", "3k", 0.4623, 0.5377, 0.5], ["Au", "3j", 0.2081, 0.7919, 0], ["Au", "3j", 0.5818, 0.4182, 0], ["Au", "3k", 0.874, 0.126, 0.5], ["Al", "1c", "1/3", "2/3", 0], ["Al", "3k", 0.134, 0.866, 0.5], ["Al", "3k", 0.7479, 0.2521, 0.5], ["Al", "6l", 0.3223, 0.0438, 0]], "relaxed_in": "r²SCAN", "starting_structure": "a guess, made by putting other elements into another crystal's structure, and relaxing or resizing it with learned potentials"}, "ground_state": {"method": "r²SCAN", "program": "dft", "energy_above_hull_meV_per_atom": 0, "magnetic_order": "none"}, "notes_on_the_results": {"notes": ["The plasma frequency is 2.66 eV in the ab plane and 5.43 along c, with a root mean square of 3.81. On their own k-mesh, these sums have 0.35 states per eV and atom at the Fermi level.", "The resistivity times λ is 39.1 × 10⁻¹⁶ Ω m² in the ab plane and 10.2 along c, with a harmonic mean of 20.1."]}, "run_times": {"this_property": ["r²SCAN single point with band energies, 7 runs (26 atoms, 144 k-points): from 15 s (bands at 24 k-points) to 3.5 min (bands at 320 k-points) on 16 vCPUs, summing to 11 min.", "BoltzTraP2, band interpolation and Boltzmann transport, 4 runs (26 atoms, 14 bands): from 3 s (24 irreducible k-points) to 5 s (256 irreducible k-points) on 4 vCPUs (Intel Xeon), summing to 16 s.", "Together these used 2.9 vCPU-hours."]}}